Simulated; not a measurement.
{"property": "local vibrational modes of a defect", "host": "β-Ga₂O₃", "formula": "Ga2O3", "defect": "C on a site of O paired with an interstitial Ga", "symbol": "C_O–Ga_i", "charge": "+3", "space_group_of_the_host": "C2/m", "series": ["Local modes of C on a site of O paired with another defect, in β-Ga₂O₃", "Local modes of C_O–Ga_i in β-Ga₂O₃, by charge", "Local modes of C_O–Ga_i(+3) across hosts"], "method": "Every value is calculated by DFT, and not measured, in the plane-wave PAW program VASP 6.6.1, and is in the meta-GGA r²SCAN unless it's under another method's name. The cell has 80 sites, on the lattice of r²SCAN in our DFT code, with one mean-value k-point, a cutoff of 500 eV and the PAW files C_GW_new, Ga_d_GW and O_GW_new. Its charge has a uniform background, and its forces no correction for that. Each run began with a rough one in PBEsol, from neutral atoms, whose mismatch in charge can set off a BRMIX warning there. The form and spin that it starts from were the lowest at this charge in HSE06, in a search of many sites, shapes and spins in our DFT code, on an earlier build, in which this charge is stable for some Fermi levels. That leaves out states whose carrier spreads into the host's bands. Such a search misses a lower form in about 4% of cases. r²SCAN relaxed that start, and moved the light atom (C#1) by ±0.02 Å along three axes. The other force constants began as the perfect supercell's in r²SCAN, with guessed springs for new bonds. Those that a local mode needs were then calculated, by further moves along it, until at least 95% of it lay along calculated moves. That analysis is by our own code. To compare methods, the screened hybrid HSE06 and the GGAs PBEsol and RPBE were each set to relax the defect in that cell, and to move it there along the highest of those modes, up to three (only the highest of a degenerate set), allowing for a small change in their shape. All keep that one lattice. Each method's own would change its values. There is no dispersion term, spin–orbit coupling, temperature or zero-point expansion of the lattice.", "lab_check": "For modes of heavier atoms, r²SCAN passed a check against 45 measured lines in semiconductors, with none in an oxide. It found no mode for one. Its harmonic values of the rest were 2.0% off on average and 9% at worst, and its changes between defects in one host were 8% off, with the right sign in 269 of the 270 that were over 3%. HSE06 was about 2% off, and PBEsol and RPBE 3 to 4% too low. Over both H and heavier atoms, 45 isotope shifts were 4.6% off. Most of the measured lines were read in abstracts, reviews and tables, and no mode in a gap of the host's bands was among them.", "known_error": "In 95 defects in oxides, nitrides and other crystals with wide gaps, a cell of about twice this size changed local modes by 0.5% on average and 2.6% at most, but for one that relaxed otherwise. A 2×2×2 k-mesh changed those of about 120 defects by 0.2% on average and 3% at most. Harder PAW files at 950 eV changed 115 defects' modes by 0.5% on average and 7% at most. Moving every atom changed three defects' by at most 0.2%. A mode near a band's edge can count as local in one cell and not in another, and one can be missed if it's weakly localised, above all in a gap, or if it lies mostly on a displaced neighbour. Under 1,000 cm⁻¹ HSE06's values, which come from its forces, are now and then rough. ", "definitions": "A local mode here lies outside the perfect crystal's phonon bands (over 1% above their top, or in a gap and 2.5% clear of them), and has at least 30% of its kinetic energy on the light atoms and their neighbours. The defect's other atoms may have modes of their own, which are given apart, and only where they were calculated and lie over 2% above the bands. The point group is that of the atoms within about 3 Å of the defect, to 0.05 Å. Modes that it makes degenerate are given as one, at their mean, since the cell's shape and its k-points can split them, and can lower the point group too. Wavenumbers are harmonic unless they're called anharmonic, and are for each element's commonest isotope. Whether a mode shows in infrared absorption or Raman scattering isn't calculated. A light atom's force constants and own wavenumbers are with every other atom held, along its three principal axes, and aren't lines of a spectrum. Its quartiles are those of the wavenumbers among which its kinetic energy along that axis is shared once all atoms move. Inside the host's bands these are rough, since they rest mostly on the perfect crystal's force constants, and are no sharp lines. A small v is a vacancy.", "structure_in_r²SCAN": {"shape": "One Ga lies between the sites, with 4 O at 1.80 to 1.87 Å and 1 Ga at 2.50 Å. One C lies 0.68 Å from a 3-fold site of O, with 1 O at 1.55 Å and 3 Ga at 1.89 to 1.99 Å. Those two atoms are 3.44 Å apart. Of the host's other atoms, these have drawn together: Ga–Ga from 3.62 to 2.88 Å, Ga–Ga from 3.33 to 2.73 Å, Ga–O from 3.30 to 2.01 Å and Ga–Ga from 3.33 to 2.75 Å. Of the host's other atoms, these have drawn apart: Ga–O from 1.87 to 2.87 Å.", "point_group": "C1", "atoms_Å": {"C#1": "0.000 0.000 0.000", "O#2": "-0.387 -0.093 1.501", "Ga#3": "-0.009 -1.576 -1.046", "Ga#4": "-0.955 1.446 -0.861", "Ga#5": "1.978 0.095 -0.217", "Ga#6": "-2.643 -1.610 -1.497"}, "largest_force_left_eV/Å": 0.006}, "electrons_in_r²SCAN": {"net_spin_μB": 0, "least_gap_within_one_spin_at_the_k_point_eV": 2.77, "energies_of_other_net_spins_above_it_unrelaxed_eV": {"2 μB": 2.97}}, "top_of_the_host's_phonon_bands_in_r²SCAN": "809 cm⁻¹, from the force constants of a perfect cell of 170 sites. Those lack the long-range field of the longest longitudinal optical waves, which may lie higher, or in a gap. Without that field a gap among the optical bands can also close, and a mode in it then isn't listed.", "local_modes": [{"r²SCAN_wavenumber_cm⁻¹": 883, "degeneracy": 1, "lies": "9% above the host's phonon bands", "shares_of_its_kinetic_energy": {"C#1": 0.83, "Ga#3": 0.05, "O#2": 0.03}, "moves_for_a_longest_of_1": {"C#1": "-0.44 0.83 0.33", "O#2": "0.08 -0.09 -0.12", "Ga#3": "0.00 -0.10 -0.03"}, "changes_of_bonds_with_those_moves": {"C#1–O#2": -0.51, "C#1–Ga#3": 0.98, "C#1–Ga#4": -0.74, "C#1–Ga#5": 0.47}, "isotopes_in_r²SCAN": [{"change": "¹³C in place of ¹²C at C#1", "no_value": "It then mixes with other modes, or no longer counts as local."}], "by_method_cm⁻¹": {"r²SCAN": 883, "HSE06": 897, "PBEsol": 866, "RPBE": 874}, "methods'_range_as_%_of_their_mean": 3.5}], "modes_above_the_bands_on_the_defect's_other_atoms": [{"r²SCAN_wavenumber_cm⁻¹": 857, "atom_with_the_largest_share": "O (75%), 3.3 Å from the nearest light atom, with Ga at 1.79 Å, Ga at 1.81 Å and Ga at 1.93 Å"}], "light_atoms_in_r²SCAN": [{"atom": "C#1", "neighbours_Å": {"O#2": 1.553, "Ga#3": 1.892, "Ga#4": 1.935, "Ga#5": 1.992}, "principal_axes": [{"axis": "-0.46 0.86 0.23", "force_constant_eV/Å²": 31.2, "own_wavenumber_cm⁻¹": 841, "quartiles_cm⁻¹": [880, 880, 880]}, {"axis": "-0.43 0.01 -0.90", "force_constant_eV/Å²": 22.1, "own_wavenumber_cm⁻¹": 708, "quartiles_cm⁻¹": [730, 770, 770]}, {"axis": "0.78 0.51 -0.37", "force_constant_eV/Å²": 18.7, "own_wavenumber_cm⁻¹": 650, "quartiles_cm⁻¹": [620, 700, 720]}]}], "bonds_by_method_Å": {"C#1–O#2": {"r²SCAN": 1.553, "HSE06": 1.526, "PBEsol": 1.522, "RPBE": 1.541}}, "host_crystal": {"primitive_cell_Å": ["0.0000 3.0398 0.0000", "-1.3888 0.0000 5.6410", "6.1283 -1.5199 0.0022"], "supercell_matrices": {"80 sites": [[-1, 1, -1], [2, 0, -1], [-3, -1, -1]]}}, "run_times": ["r²SCAN relaxation, force constants and local modes, in VASP, in the small cell (81 atoms): 4,150 s on 16 vCPUs (Intel Xeon).", "HSE06 relaxation and displacements, in VASP, in the small cell (81 atoms): 3,155 s on 32 vCPUs (Intel Xeon).", "PBEsol relaxation and displacements, in VASP, in the small cell (81 atoms): 574 s on 16 vCPUs (AMD EPYC).", "RPBE relaxation and displacements, in VASP, in the small cell (81 atoms): 786 s on 16 vCPUs (Intel Xeon).", "r²SCAN single point at another spin, in VASP, in the small cell (81 atoms): 281 s on 16 vCPUs (AMD EPYC)."]}